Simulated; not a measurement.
{"formula": "Mo3PtCuN", "space_group": "P2_13", "property": "orbital make-up of the electronic states", "method": {"name": "r²SCAN, with Löwdin's projections of the states", "program": "our DFT code", "known_error": "In our tests on 61 crystals, our DFT code and VASP agreed within 0.05 eV on a centre and 1 point on a share nine times in ten, but another choice of orbitals often changes a share by 10 to 60% of itself, and typically moves a centre by 0.1 eV, or by 0.3 for an early metal's d and 0.7 for a metal's p."}, "notes": ["Our DFT code projects the states on free atoms' orbitals, made orthogonal by Löwdin's method, and our own script averages over energy, so counts and shares are approximate.", "A shell's centre is the mean energy of the middle 80% of its filled states, over all its element's atoms, and its marks are the means around their 10% and 90% points. Its count includes its share of the bonds, so a formally empty shell has one too.", "What a shell has below the lowest energy that is counted, as in the 2s bands of N, O and F, is left out, so its count can be short.", "Energies are from the Fermi level, and states are counted down to −12 eV. A shell may have gaps between its marks, so its centre is a mean and needn't be a level. Weight in a distant band can pull a mark far out, and the centre too.", "Densities of states are of both spins, and are converged to about 5%, except beside narrow peaks and in dips. Those at the Fermi level are averaged over about 0.1 eV, so beside a steep edge they take in its tail.", "The rest of the states lies in shells that aren't named, such as most elements' outer s, or in no orbital, as between the atoms. Most metals' empty p shells aren't projected on, so their neighbours' counts and shares take in part of that weight.", "These states are calculated without spin–orbit coupling, which would split Pt 5d."], "values": {"filled_shells": {"Mo 4d": {"electrons_per_atom": 5.0, "centre_eV": -3.17, "lower_mark_eV": -6.7, "upper_mark_eV": -0.8}, "Pt 5d": {"electrons_per_atom": 8.9, "centre_eV": -4.22, "lower_mark_eV": -5.8, "upper_mark_eV": -1.6}, "Cu 3d": {"electrons_per_atom": 9.6, "centre_eV": -3.43, "lower_mark_eV": -5.0, "upper_mark_eV": -1.9}, "N 2p": {"electrons_per_atom": 4.0, "centre_eV": -6.37, "lower_mark_eV": -8.0, "upper_mark_eV": -3.2}}, "states_at_the_fermi_level_per_eV_per_atom": 0.31, "mean_states_per_eV_per_atom_in_ranges_from_the_fermi_level": {"−1.5 to 0 eV": 0.61, "−0.3 to 0 eV": 0.44, "0 to 0.3 eV": 0.34, "0 to 1.5 eV": 0.74}, "shares_at_the_fermi_level_percent": {"Mo 4d": 71, "Pt 5d": 13, "Cu 3d": 6, "N 2p": 3, "the rest": 6}, "states_at_the_fermi_level_per_eV_per_atom_of_its_element": {"Mo 4d": 0.45, "Pt 5d": 0.24, "Cu 3d": 0.12, "N 2p": 0.058}}, "structure": {"cell": {"a": 6.758}, "sites": [["Mo", "12b", 0.0389, 0.1256, 0.8049], ["Pt", "4a", 0.5655, 0.5655, 0.5655], ["Cu", "4a", 0.1855, 0.1855, 0.1855], ["N", "4a", 0.8726, 0.8726, 0.8726]], "relaxed_in": "r²SCAN", "starting_structure": "a guess, made by putting other elements into another crystal's structure, and relaxing or resizing it with learned potentials"}, "ground_state": {"method": "r²SCAN", "program": "our DFT code", "energy_above_hull_meV_per_atom": 0, "magnetic_order": "none"}, "notes_on_the_results": {"notes": ["Within 1.5 eV of the Fermi level the density of states, per eV and atom and averaged over about 0.1 eV, is highest (1.23) at the upper end of that range. Within 1.5 eV of the Fermi level it is lowest (0.30) at −0.05 eV."]}, "run_times": {"this_property": ["Our DFT code, r²SCAN single point with density of states (24 atoms, 6×6×6 k-mesh, 10×10×10 k-mesh for the density of states): 3.0 min on 16 vCPUs (Intel Xeon)."]}}